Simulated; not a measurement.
{"material": "Pm-3m TmAu(110) on Pnma LaLuO₃(001)", "family": "metals on semiconductors and insulators", "design": {"substrate": "LaLuO3", "film": "TmAu", "fit": 1}, "method": "One abrupt interface between two stoichiometric slabs in vacuum, at 0 K, with the film strained to the substrate. Indices are on the axes of each space group's standard setting. Each crystal was relaxed beforehand in r²SCAN+rVV10 in VASP. The learned potential PET-MAD ranked its faces and endings, and with D3 chose the arrangement, and but for magnetic metals and some other magnets set the film's thinning and inner displacements and each slab's far face, which DFT holds as they are. r²SCAN+rVV10 in our DFT code (PAW, 480 eV, dipole correction) relaxed up to 6 Å on each side of the interface, and the same atoms of each slab alone, for up to three pairs of endings. The values are those of the pair with the highest work of separation less the cost of its two cuts, which is the potential's less what the bare slabs gain in DFT. Band edges are those of the unstrained bulk crystals in HSE06, plus any spin–orbit shift from r²SCAN in VASP, lined up by the atoms' potentials in each slab's middle, and followed to the interface along any field there.", "check_against_measurements": {"summary": "The barriers were compared with published measurements on 249 pairs, whatever face was measured and with a pair's two barriers related by its measured gap, and were 0.45 eV off for electrons and 0.53 for holes (root mean square), with the largest misses on wide gaps. Their differences between two substrates under one metal beat predicting none, though for electrons only narrowly without the gaps of over 5 eV, but those between two metals on one substrate didn't: they were 0.44 eV off against 0.38, though 70% of those measured at 0.2 eV or more had the right sign. The works were compared with those of 62 pairs, mostly from liquid drops on ceramics or glass and then raised by 28% (the median by which the solid metals' calculated surface energies exceed their liquids' measured surface tensions), and were 0.76 J/m² too high on average, most of all on nitrides, SiC and diamond, and their differences were worse than predicting none (1.04 against 0.54 J/m²). The dipole is unchecked. Where two metals' barriers were calculated to differ by 0.65 eV or more, the measured difference was typically a third of that, so a ranking of metals is the calculation's, and may not hold in real contacts. The 25 electron barriers that were calculated at 0.6 eV or less, with 1.5 eV or more for holes, were 0.5 eV too low on average. About a fifth of the library was added after this comparison: most of its magnets, ordered alloys and semimetals, every crystal of over 24 atoms, and those with Pr, Nd or a noble gas. Eleven electron barriers with those metals, seven of them Cr's, were then 0.77 eV off, or 0.43 without Cr on BN, which was 2.2 eV too low. Three more were stopped unfinished.", "properties": {"electron barrier": {"bar": "missed, with an error in a change of substrate of 0.63 eV, against a bar of 0.40 and 1.31 for predicting no change", "least_change_taken_as_resolved": "0.65 eV"}, "hole barrier": {"bar": "missed, with an error in a change of substrate of 0.80 eV, against a bar of 0.40 and 1.71 for predicting no change", "least_change_taken_as_resolved": "0.8 eV"}}, "failed": {"a barrier's change between two metals on one substrate": "an error of 0.44 eV, against a bar of 0.40 and 0.38 for predicting no change", "work of separation": "an error in a change of 1.04 J/m², against a bar of 0.45 and 0.54 for predicting no change"}}, "known_limit": "Against measurements of liquid metals on crystals with a gap, this method's works of separation did worse than predicting no change. They are those of ideal, clean faces, and can be many times the measured ones, above all on diamond, SiC and nitrides. Where our DFT code holds a lanthanide's 4f shell in the core, it uses pslibrary's PAW files with an added f projector. That projector was set by agreement with VASP, so a repeat in VASP isn't wholly independent.", "warnings": ["The 4f electrons of Tm and Lu are held in the core, as for a trivalent atom, by pslibrary's PAW files with an added f projector that was set by agreement with VASP.", "Nothing tests how far the two crystals would react in time, or whether this interface could be grown. Other faces, endings or oxygen contents can give very different values."], "caution": "Some of these results are doubtful; see the notes after them.", "substrate": {"formula": "LaLuO3", "space_group": "Pnma", "lattice_lengths_A": [5.956, 8.295, 5.778], "face": "(001)", "cells_in_the_ending": 1, "outer_planes_before_relaxing": "O₂, O at 0.5 Å, La₂Lu₂ at 1.1 Å, O at 1.8 Å", "on_the_relaxed_bare_face": "each element's outermost atom lies at a depth of 0.0 Å for O, 0.5 Å for La and 0.8 Å for Lu", "hse06_gap_eV": 6.56, "r2scan_rvv10_gap_without_spin_orbit_coupling_eV": 5.11, "spin_orbit_coupling_included": true, "bare_ionisation_energy_eV": 6.23, "bare_electron_affinity_eV": -0.33}, "film": {"formula": "TmAu", "space_group": "Pm-3m", "lattice_lengths_A": [3.51, 3.51, 3.51], "face": "(110)", "cells_in_the_ending": 1, "outer_planes_before_relaxing": "TmAu, TmAu at 2.5 Å", "on_the_relaxed_bare_face": "each element's outermost atom lies at a depth of 0.0 Å for Tm and 0.3 Å for Au", "note": "The lattice lengths are the unstrained crystal's, and the bare levels the strained film's.", "bare_work_function_eV": 3.57}, "fit": "3 cells of TmAu(110) on 1 of LaLuO₃(001), with [1-11] along [100], in 49.4 Å² and 100 atoms; the film is strained by −2.0% and −3.5% in the plane and +3.0% along its normal", "values": {"electron_barrier_eV": 2.41, "hole_barrier_eV": 4.15, "work_of_separation_J_per_m2": 2.12, "shortest_distance_across_A": 2.1, "interface_dipole_eV": 1.49}, "standard_errors": {}, "definitions": {"electron_barrier_eV": "The substrate's conduction edge less the Fermi level.", "hole_barrier_eV": "The Fermi level less the substrate's valence edge.", "work_of_separation_J_per_m2": "The energy to part the interface into two relaxed slabs, with the film still strained.", "shortest_distance_across_A": "The shortest distance between an atom of the substrate and one of the film.", "interface_dipole_eV": "How far joining raises the film's levels against the substrate's, from where a common vacuum level puts them."}, "search": ["the learned potential PET-MAD, with D3's dispersion, relaxed 32 placings, and has a work of separation of 1.91 J/m² for this one", "LaLuO₃ ends, before relaxing and in one cell of its face, in O₂, O at 0.5 Å, La₂Lu₂ at 1.1 Å, O at 1.8 Å", "TmAu ends, before relaxing and in one cell of its face, in TmAu, TmAu at 2.5 Å", "the potential has no spin, and was given Y in place of Tm"], "other_endings": [], "bonding": "shortest distance across 2.10 Å (Tm–O, the film's atom first); contacts within 1.17 times their covalent radii and 0.7 Å of both atoms' shortest: Tm–O 6.1 per nm² at 2.10–2.15 Å, Au–Lu 4.0 per nm² at 2.92–3.40 Å, Au–La 4.0 per nm² at 3.30–3.63 Å", "structure": {"cell_A": [[5.956, 0.0, 0.0], [0.0, 8.295, 0.0], [0.0, 0.0, 46.08]], "symbols": "O O O La Lu Lu La O O O O O O La Lu Lu La O O O O O O La Lu Lu La O O O O O O La Lu Lu La O O O O O O La Lu Lu La O O O O O O La Lu Lu La O O O O O O La Lu Lu La O O O Tm Au Tm Au Tm Au Tm Au Tm Au Tm Au Tm Au Tm Au Tm Au Tm Au Tm Au Tm Au Tm Au Tm Au Tm Au", "substrate_atoms": 70, "positions_from_the_learned_potential_A": [[2.16, 3.97, 7.06], [2.16, 0.17, 7.06], [0.39, 6.22, 7.45], [3.18, 2.07, 7.81], [0.2, 8.27, 7.93], [0.2, 4.17, 7.93], [2.84, 6.22, 7.64], [5.61, 2.07, 8.14], [4.22, 4.7, 8.99], [4.22, 7.74, 8.99], [1.04, 4.44, 9.81], [1.04, 7.99, 9.81], [2.7, 2.07, 10.07], [5.63, 6.22, 10.63], [3.0, 8.28, 10.73], [3.0, 4.16, 10.73], [0.31, 2.07, 10.86], [3.26, 6.22, 11.44], [4.75, 3.59, 11.91], [4.75, 0.56, 11.91], [1.8, 3.64, 12.51], [1.8, 0.51, 12.51], [0.28, 6.22, 12.97], [3.27, 2.07, 13.57], [0.0, 0.0, 13.65], [0.0, 4.15, 13.65], [2.69, 6.22, 13.73], [5.67, 2.07, 14.32], [4.15, 4.66, 14.78], [4.15, 7.78, 14.78], [1.18, 4.66, 15.4], [1.18, 7.78, 15.4], [2.7, 2.07, 15.86], [5.67, 6.22, 16.45], [2.98, 0.0, 16.53], [2.98, 4.15, 16.53], [0.29, 2.07, 16.61], [3.26, 6.22, 17.21], [4.78, 3.64, 17.67], [4.78, 0.51, 17.67], [1.8, 3.64, 18.29], [1.8, 0.51, 18.29], [0.28, 6.22, 18.75], [3.27, 2.07, 19.34], [0.0, 0.0, 19.42], [0.0, 4.15, 19.42], [2.69, 6.22, 19.5], [5.67, 2.07, 20.1], [4.15, 4.66, 20.55], [4.15, 7.78, 20.55], [1.16, 4.64, 21.21], [1.18, 7.79, 21.21], [2.69, 2.07, 21.65], [5.64, 6.22, 22.17], [2.98, 0.03, 22.31], [2.96, 4.12, 22.33], [0.28, 2.1, 22.39], [3.26, 6.22, 22.92], [4.74, 3.59, 23.5], [4.81, 0.52, 23.47], [1.71, 3.6, 24.09], [1.84, 0.45, 24.15], [0.27, 6.22, 24.5], [3.24, 2.04, 25.26], [5.94, 8.27, 25.2], [5.86, 4.19, 25.23], [2.66, 6.27, 25.14], [5.76, 2.08, 25.94], [3.77, 4.42, 26.08], [4.05, 7.87, 26.11], [4.47, 7.37, 39.02], [1.49, 7.37, 38.62], [0.5, 5.98, 36.18], [5.47, 0.45, 36.49], [4.47, 7.37, 33.6], [1.5, 7.37, 33.6], [0.51, 5.94, 30.78], [5.25, 0.33, 30.93], [4.35, 7.59, 28.22], [1.38, 7.73, 28.26], [0.5, 1.84, 39.02], [3.48, 1.84, 38.62], [2.49, 0.45, 36.18], [1.5, 3.22, 36.49], [0.5, 1.84, 33.6], [3.48, 1.84, 33.6], [2.27, 0.44, 31.02], [1.59, 3.27, 30.95], [0.3, 2.2, 28.08], [3.24, 1.84, 28.71], [2.48, 4.6, 39.02], [5.46, 4.6, 38.62], [4.47, 3.22, 36.18], [3.48, 5.98, 36.49], [2.49, 4.6, 33.6], [5.47, 4.6, 33.6], [4.56, 3.16, 31.08], [3.48, 5.98, 31.01], [3.2, 4.53, 28.16], [0.35, 5.13, 27.96]], "relaxed_positions_A": [[2.16, 3.97, 7.06], [2.16, 0.17, 7.06], [0.39, 6.22, 7.45], [3.18, 2.07, 7.81], [0.2, 8.27, 7.93], [0.2, 4.17, 7.93], [2.84, 6.22, 7.64], [5.61, 2.07, 8.14], [4.22, 4.7, 8.99], [4.22, 7.74, 8.99], [1.04, 4.44, 9.81], [1.04, 7.99, 9.81], [2.7, 2.07, 10.07], [5.63, 6.22, 10.63], [3.0, 8.28, 10.73], [3.0, 4.16, 10.73], [0.31, 2.07, 10.86], [3.26, 6.22, 11.44], [4.75, 3.59, 11.91], [4.75, 0.56, 11.91], [1.8, 3.64, 12.51], [1.8, 0.51, 12.51], [0.28, 6.22, 12.97], [3.27, 2.07, 13.57], [0.0, 0.0, 13.65], [0.0, 4.15, 13.65], [2.69, 6.22, 13.73], [5.67, 2.07, 14.32], [4.15, 4.66, 14.78], [4.15, 7.78, 14.78], [1.18, 4.66, 15.4], [1.18, 7.78, 15.4], [2.7, 2.07, 15.86], [5.67, 6.22, 16.45], [2.98, 0.0, 16.53], [2.98, 4.15, 16.53], [0.29, 2.07, 16.61], [3.26, 6.22, 17.21], [4.78, 3.64, 17.67], [4.78, 0.51, 17.67], [1.8, 3.64, 18.29], [1.8, 0.51, 18.29], [0.28, 6.22, 18.75], [3.27, 2.07, 19.34], [0.0, 0.0, 19.42], [0.0, 4.15, 19.42], [2.69, 6.22, 19.5], [5.67, 2.07, 20.1], [4.15, 4.66, 20.55], [4.15, 7.78, 20.55], [1.17, 4.65, 21.18], [1.18, 7.79, 21.18], [2.7, 2.07, 21.64], [5.66, 6.22, 22.19], [2.99, 0.03, 22.31], [2.96, 4.12, 22.33], [0.29, 2.1, 22.41], [3.25, 6.22, 22.91], [4.77, 3.64, 23.45], [4.82, 0.48, 23.43], [1.7, 3.6, 24.06], [1.83, 0.45, 24.12], [0.26, 6.22, 24.51], [3.19, 2.05, 25.3], [5.92, 8.28, 25.17], [5.83, 4.18, 25.21], [2.65, 6.27, 25.14], [5.76, 2.07, 25.9], [3.79, 4.42, 26.09], [4.06, 7.87, 26.11], [4.45, 7.4, 38.75], [1.47, 7.4, 38.35], [0.48, 6.02, 35.91], [5.44, 0.49, 36.22], [4.45, 7.4, 33.32], [1.47, 7.4, 33.32], [0.48, 5.99, 30.66], [5.31, 0.41, 30.83], [4.36, 7.6, 28.17], [1.37, 7.71, 28.22], [0.48, 1.87, 38.75], [3.46, 1.87, 38.35], [2.47, 0.49, 35.91], [1.47, 3.25, 36.22], [0.48, 1.87, 33.32], [3.46, 1.87, 33.32], [2.32, 0.48, 30.84], [1.54, 3.29, 30.84], [0.3, 2.17, 27.99], [3.26, 1.87, 28.6], [2.46, 4.64, 38.75], [5.44, 4.64, 38.35], [4.45, 3.25, 35.91], [3.46, 6.02, 36.22], [2.47, 4.63, 33.32], [5.44, 4.63, 33.32], [4.51, 3.22, 30.87], [3.43, 6.02, 30.82], [3.15, 4.54, 28.1], [0.32, 5.07, 27.96]], "largest_force_eV_per_A": 0.062}, "notes_on_the_results": {"warnings": ["The slab of LaLuO₃ carries a field, by which its levels are put 0.12 eV lower at the interface than in its middle. The values are less sure for that.", "In the joined cell, through much of the slab of TmAu, some distances between neighbours have changed by about 0.3 Å beyond any strain, so it may no longer have the structure that is named."]}, "run_times": ["structure search with the learned potential PET-MAD and D3 (100 atoms): 188 s on 16 vCPUs (AMD EPYC).", "r²SCAN+rVV10 potentials and edges of a bulk crystal in our DFT code (20 atoms): 13 s on 16 vCPUs (AMD EPYC).", "HSE06 band edges of a bulk crystal in our DFT code (20 atoms): 108 s on 60 vCPUs (AMD EPYC).", "r²SCAN+rVV10 relaxation of a slab in our DFT code, 2 runs (70 to 100 atoms): 260 to 3,873 s each on 16 vCPUs (Intel Xeon).", "r²SCAN+rVV10 single point of a slab in our DFT code, 2 runs (70 to 100 atoms): 232 to 3,524 s each on 16 vCPUs (Intel Xeon).", "r²SCAN+rVV10 relaxation of a slab in our DFT code (30 atoms): 70 s on 16 vCPUs (Intel Xeon).", "r²SCAN+rVV10 single point of a slab in our DFT code (30 atoms): 32 s on 16 vCPUs (Intel Xeon)."]}